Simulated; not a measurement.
{"formula": "NaBa3OsO6", "space_group": "R-3c", "property": "magnetic ground state among collinear orders", "method": {"name": "r²SCAN", "program": "dft", "known_error": "On insulators without a U in our tests, it told rightly whether a magnet has a net moment or is an antiferromagnet in 124 of 135, missed measured ordered moments by 0.4 μB on average, and gave an order to 9 of 22 that really have none. Its competing phases and elements may have used any of our builds. Put on one zero, their energies agreed within 0.13 meV per atom in nine of ten, but about one magnetic run in fifty ended in another state."}, "notes": ["The moments are spins alone, and a site's is that within a sphere whose radius is about 0.4 of its atom's shortest bond. That holds only a third to three quarters of a 4d or 5d ion's spin.", "The values with spin–orbit coupling rest on a further run, with no atom moved and the spins started along c. All the others leave it out.", "With spin–orbit coupling a gap in r²SCAN is usually too narrow, so it needn't be nearer the real one than the gap without.", "The magnetic orders were compared without spin–orbit coupling, which is strong on Os, and can change which is lowest."], "caution": "Some of these results are doubtful; see the notes after them.", "values": {"magnetic_order": "antiferromagnetic", "kind_of_order_is_decided_in_this_method": true, "net_moment_μB_per_formula_unit": 0.0, "site_moments_μB": {"Os": [1.36, -1.36], "O": [0.11, -0.11]}, "with_spin_orbit": {"sizes_of_spin_moments_μB": {"Os": 1.32}}, "without_it_on_the_same_k_points": {"sizes_of_spin_moments_μB": {"Os": 1.36}}, "list_of_orders": [{"order": "the ground state's order (spins opposed in all of the Os–Os pairs at 5.95 Å, all at 6.20 Å and none at 7.08 Å)", "energy_meV_per_magnetic_atom": -23}, {"order": "spins opposed in all of the Os–Os pairs at 5.95 Å, 1/3 at 6.20 Å and 2/3 at 7.08 Å", "energy_meV_per_magnetic_atom": -16.0}, {"order": "spins opposed in half of the Os–Os pairs at 5.95 Å, half at 6.20 Å and all at 7.08 Å", "energy_meV_per_magnetic_atom": -11.8}, {"order": "spins opposed in half of the Os–Os pairs at 5.95 Å, half at 6.20 Å and 1/3 at 7.08 Å", "energy_meV_per_magnetic_atom": -11.7}, {"order": "parallel spins", "energy_meV_per_magnetic_atom": 0}]}, "structure": {"cell": {"a": 10.168, "c": 11.9}, "sites": [["Na", "6a", 0, 0, 0.25], ["Ba", "18e", 0.355, 0, 0.25], ["Os", "6b", 0, 0, 0], ["O", "36f", 0.0171, 0.1663, 0.4014]], "relaxed_in": "r²SCAN", "starting_structure": "a guess, made by putting other elements into another crystal's structure, and relaxing or resizing it with learned potentials"}, "ground_state": {"method": "r²SCAN", "program": "dft", "energy_above_hull_meV_per_atom": 0}, "notes_on_the_results": {"notes": ["By their coarse meshes of k-points, the list's energies can be several meV off.", "Spins are opposed in all of the Os–Os pairs at 5.95 Å and in all at 6.20 Å. The spins form alternating (101) layers, 3.5 Å apart.", "This is the lowest state found from seven collinear starts. The list's distances and energies, per Os, are from rougher runs with fewer k-points, on the structure relaxed from parallel spins. With the full k-points, and relaxed only where that promised a gain, this state lies 23 meV per Os below parallel spins. Relaxing this order promised next to no gain, so its structure is the one to which the parallel start relaxed. The list leaves out further states, from −7.3 up.", "Without a U, the gap in r²SCAN of a compound with moments on an open d shell can be several times too narrow."]}}